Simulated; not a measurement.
{"material": "perovskite CaTiO₃ with 2 Y for Ca and 2 Al for Ti in 8 formula units, with its cations in a quasi-random order, stress-free", "wanted": "its energy against competing phases", "series": ["perovskite ATiO₃ with 2 Y for A and 2 Al for Ti in 8 formula units, with its cations in a quasi-random order, stress-free: A changes", "perovskite CaTiO₃ with 2 M for Ca and 2 Al for Ti in 8 formula units, with its cations in a quasi-random order, stress-free: M changes", "perovskite CaTiO₃ with n times 1 Y for Ca and 1 Al for Ti, with its cations in a quasi-random order, stress-free: the share changes"], "method": "Plane-wave PAW DFT in VASP 6.6.1 (a patched build, r10), at 0 K and without spin, in a neutral periodic cell, Ca₆Y₂Ti₆Al₂O₂₄. It has a cutoff of 600 eV, mostly the GW potentials, a correction for Pulay stress, and 8 k-points, moved a quarter of a step off Γ. Its cations' order is the one in that cell whose pair correlations are nearest to a random alloy's. The learned potential PET-MAD searched for distortions from 34 shaken starts, and PBEsol relaxed its lowest 3 minima and went on from the lowest. As the cell repeats, its added Y and Al atoms form endless rows of sites under 4 Å apart. Each functional relaxed the atoms and the lattice itself, and went on downhill wherever a vibration at Γ was unstable, alone or with a strain, whose stiffness was taken from the learned potential. So only distortions with this cell's period were tried. Each other phase has its own search and relaxations, in a cell and on a k-mesh of its own. HSE06's energies are for the r²SCAN+rVV10 structures, as PBEsol's on a fine k-mesh plus the hybrid's change from it on a coarse one.", "definitions": "A formula unit is that of the undoped host, CaTiO₃, with its share of any added or missing atoms. Energies have no zero-point or thermal part, and no surfaces. A cell's framework is the bonds of the cations on Ti's sites, up to 1.3 times each one's mean length. The cell counts as its phase while it keeps most of the ideal framework's bonds, gains few others, and keeps roughly its shape, so it may be tilted, distorted, or rebuilt around a dopant. Coordinations are Hoppe's effective ones. Other compounds of these elements, which weren't tried, may lie lower.", "known_errors": ["These energies have no check against measurements for such oxides.", "In four cases, finer k-meshes moved these energies by up to 1.5 meV per formula unit (6% of that difference), and HSE06's by up to 4 meV (1% of that one).", "A doped cell is one arrangement, and not an average over them. So the arrangement, and the cell's shape, can decide the sign of a change, and of a trend with the share.", "The learned potential slightly favours polar forms. Of the first 135 cells that were searched again from another seed, two ended lower, by 1 and 4 meV per formula unit. "], "a_formula_unit_could_split_into": {"perovskite CaTiO₃": 0.75, "perovskite YAlO₃": 0.25}, "its energy over the compounds into which it could split, in meV per formula unit": {"r²SCAN+rVV10": 45.0, "PBEsol": 37.5, "LDA": 36.4, "HSE06": 44.0, "methods_agree_on_the_sign": "yes"}, "each_phase_in_r²SCAN+rVV10": {"perovskite": {"space_group": "P1", "a_b_c_A": [3.788, 3.787, 3.772], "volume_per_formula_unit_A3": 54.1, "mean_bond_A_and_coordination": {"Y": [2.384, 7.7], "Ca": [2.454, 7.6], "Ti": [1.946, 5.9], "Al": [1.92, 6.0]}, "framework's_bonds": {"ideal": 48, "lost": 0, "new": 0}, "largest_shift_from_an_ideal_site_A": 0.56, "HSE06_gap_eV": 4.0}, "perovskite CaTiO₃": {"space_group": "Pnma", "a_b_c_A": [3.813, 3.813, 3.802], "volume_per_formula_unit_A3": 55.25, "mean_bond_A_and_coordination": {"Ca": [2.462, 7.7], "Ti": [1.953, 6.0]}, "framework's_bonds": {"ideal": 24, "lost": 0, "new": 0}, "largest_shift_from_an_ideal_site_A": 0.44, "HSE06_gap_eV": 3.97}, "perovskite YAlO₃": {"space_group": "Pnma", "a_b_c_A": [3.705, 3.705, 3.681], "volume_per_formula_unit_A3": 50.53, "mean_bond_A_and_coordination": {"Y": [2.368, 7.5], "Al": [1.902, 6.0]}, "framework's_bonds": {"ideal": 24, "lost": 0, "new": 0}, "largest_shift_from_an_ideal_site_A": 0.45, "HSE06_gap_eV": 7.38}}, "run_times": ["a search with the learned potential PET-MAD, 3 runs (20 to 40 atoms): 88 to 264 s each on 16 vCPUs (AMD EPYC, Intel Xeon).", "PBEsol relaxation in VASP, 4 runs (40 atoms): 119 to 474 s each on 32 vCPUs (AMD EPYC, Intel Xeon).", "PBEsol forces on displaced atoms in VASP, 13 runs (40 atoms): 839 to 2,227 s each on 32 vCPUs (AMD EPYC, Intel Xeon).", "r²SCAN+rVV10 relaxation in VASP (40 atoms): 904 s on 32 vCPUs (Intel Xeon).", "PBEsol permittivity and Born charges by perturbation theory in VASP, 2 runs (40 atoms): 1,373 to 2,184 s each on 32 vCPUs (AMD EPYC, Intel Xeon).", "r²SCAN+rVV10 forces on displaced atoms in VASP, 5 runs (40 atoms): 1,077 to 1,320 s each on 32 vCPUs (AMD EPYC, Intel Xeon).", "r²SCAN+rVV10 relaxation under constant forces in VASP, 2 runs (40 atoms): 839 to 1,435 s each on 32 vCPUs (AMD EPYC).", "r²SCAN+rVV10 levels on a fine mesh in VASP (40 atoms): 469 s on 32 vCPUs (AMD EPYC).", "PBEsol relaxation under constant forces in VASP, 2 runs (40 atoms): 315 to 414 s each on 32 vCPUs (AMD EPYC, Intel Xeon).", "PBEsol levels on a fine mesh in VASP, 2 runs (40 atoms): 327 to 645 s each on 32 vCPUs (AMD EPYC).", "LDA relaxation in VASP (40 atoms): 373 s on 32 vCPUs (AMD EPYC).", "LDA forces on displaced atoms in VASP, 6 runs (40 atoms): 157 to 924 s each on 32 vCPUs (AMD EPYC, Intel Xeon).", "LDA permittivity and Born charges by perturbation theory in VASP (40 atoms): 1,143 s on 32 vCPUs (AMD EPYC).", "LDA relaxation under constant forces in VASP, 2 runs (40 atoms): 244 to 378 s each on 32 vCPUs (AMD EPYC).", "LDA levels on a fine mesh in VASP (40 atoms): 593 s on 32 vCPUs (AMD EPYC).", "HSE06 single point in VASP, 3 runs (20 to 40 atoms): 238 to 994 s each on 32 vCPUs (AMD EPYC).", "dielectric-dependent hybrid single point in VASP (40 atoms): 1,074 s on 32 vCPUs (AMD EPYC).", "PBEsol relaxation in VASP, 4 runs (20 atoms): 72 to 145 s each on 16 vCPUs (AMD EPYC, Intel Xeon).", "PBEsol forces on displaced atoms in VASP, 4 runs (20 atoms): 243 to 636 s each on 16 vCPUs (AMD EPYC, Intel Xeon).", "r²SCAN+rVV10 relaxation in VASP, 2 runs (20 atoms): 420 to 630 s each on 16 vCPUs (AMD EPYC).", "PBEsol permittivity and Born charges by perturbation theory in VASP, 2 runs (20 atoms): 324 to 872 s each on 16 vCPUs (AMD EPYC).", "r²SCAN+rVV10 forces on displaced atoms in VASP, 5 runs (20 atoms): 353 to 1,066 s each on 16 vCPUs (AMD EPYC, Intel Xeon).", "LDA relaxation in VASP, 2 runs (20 atoms): 111 to 141 s each on 16 vCPUs (AMD EPYC).", "LDA forces on displaced atoms in VASP, 3 runs (20 atoms): 150 to 623 s each on 16 vCPUs (AMD EPYC, Intel Xeon).", "PBEsol levels on a fine mesh in VASP, 2 runs (20 atoms): 95 to 107 s each on 16 vCPUs (AMD EPYC, Intel Xeon)."]}